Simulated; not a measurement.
{"formula": "RaGd2PtO5", "space_group": "P4/mbm", "property": "orbital make-up of the electronic states", "method": {"name": "r²SCAN, with Löwdin's projections of the states", "program": "our DFT code", "known_error": "In our tests on 61 crystals, our DFT code and VASP agreed within 0.05 eV on a centre and 1 point on a share nine times in ten, but another choice of orbitals often changes a share by 10 to 60% of itself, and typically moves a centre by 0.1 eV, or by 0.3 for an early metal's d and 0.7 for a metal's p."}, "notes": ["Our DFT code projects the states on free atoms' orbitals, made orthogonal by Löwdin's method, and our own script averages over energy, so counts and shares are approximate.", "A shell's centre is the mean energy of the middle 80% of its filled states, over all its element's atoms, and its marks are the means around their 10% and 90% points. Its count includes its share of the bonds, so a formally empty shell has one too.", "What a shell has below the lowest energy that is counted, as in the 2s bands of N, O and F, is left out, so its count can be short.", "r²SCAN puts Gd's filled 4f states about 3 eV too high, and its empty ones too low.", "Energies are from the valence-band top, and states are counted down to −12 eV. A shell may have gaps between its marks, so its centre is a mean and needn't be a level. Weight in a distant band can pull a mark far out, and the centre too.", "The shares of the highest filled and the lowest empty state are means over any states that are degenerate with them. Those within 0.3 eV can differ, since a flatter band nearby can outweigh that state.", "The rest of the states lies in shells that aren't named, such as most elements' outer s, or in no orbital, as between the atoms. Most metals' empty p shells aren't projected on, so their neighbours' counts and shares take in part of that weight.", "The empty d shell of Ra is projected on for the shares, and not for the counts.", "The d shells of Ra and Gd are wide enough to take in part of the neighbours' states, so their weight in the filled states can be too high.", "These states are calculated without spin–orbit coupling, which would split Gd 4f and Pt 5d.", "The remaining notes are on the crystal's structure and ground state.", "Nearly all the compounds of Ra from which the hull is built are copies of like elements' compounds, so a missing competing phase is likelier than usual.", "The gap in r²SCAN is typically 20 to 30% too narrow, by our tests.", "With spin–orbit coupling a gap in r²SCAN is usually too narrow, so it needn't be nearer the real one than the gap without.", "r²SCAN can choose the wrong magnetic order, or give one to a crystal that really has none."], "values": {"filled_shells": {"Gd 5d": {"electrons_per_atom": 1.2, "centre_eV": -3.3, "lower_mark_eV": -6.0, "upper_mark_eV": -1.2}, "Gd 4f": {"electrons_per_atom": 7.1, "centre_eV": -3.36, "lower_mark_eV": -3.7, "upper_mark_eV": -2.8}, "Pt 5d": {"electrons_per_atom": 8.3, "centre_eV": -2.49, "lower_mark_eV": -5.6, "upper_mark_eV": -0.2}, "O 2p": {"electrons_per_atom": 5.0, "centre_eV": -2.9, "lower_mark_eV": -5.3, "upper_mark_eV": -0.8}}, "shares_within_0.3_eV_of_the_valence_band_top_percent": {"O 2p": 48, "Pt 5d": 46, "Gd 5d": 2, "Gd 4f": 1, "Ra 6d": 1, "the rest": 2}, "shares_within_0.3_eV_of_the_conduction_band_bottom_percent": {"Pt 5d": 37, "O 2p": 23, "Gd 4f": 15, "Gd 5d": 13, "Ra 6d": 3, "the rest": 10}, "shares_of_the_highest_filled_state_percent": {"Pt 5d": 55, "O 2p": 40, "Ra 6d": 2, "Gd 5d": 1, "the rest": 1}, "shares_of_the_lowest_empty_state_percent": {"Pt 5d": 40, "O 2p": 23, "Gd 5d": 20, "Gd 4f": 6, "Ra 6d": 1, "the rest": 10}}, "structure": {"cell": {"a": 6.67, "c": 5.941}, "sites": [["Ra", "2a", 0, 0, 0], ["Gd", "4h", 0.1746, 0.6746, 0.5], ["Pt", "2d", 0, 0.5, 0], ["O", "2b", 0, 0, 0.5], ["O", "8k", 0.3621, 0.8621, 0.26]], "relaxed_in": "r²SCAN", "starting_structure": "a guess, made by putting other elements into another crystal's structure, with its cell estimated from like compounds, by learned potentials and a fit to DFT's volumes"}, "ground_state": {"method": "r²SCAN", "program": "our DFT code", "energy_above_hull_meV_per_atom": 0, "magnetic_order": "antiferromagnetic"}, "run_times": {"this_property": ["Our DFT code, r²SCAN single point with density of states, 2 runs (18 atoms, 80 k-points, 810-point k-mesh for the density of states, spin-polarised): 82 s to 2.2 min each on 16 vCPUs (Intel Xeon).", "Of these, the runs added for the analysis of the shells (methods run: r²SCAN) used 22 vCPU-minutes.", "Of these, the runs added for the analysis of the band edges (methods run: r²SCAN) used 35 vCPU-minutes.", "A calculation may also rest on runs that weren't added for it."]}}